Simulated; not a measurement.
{"solid": "VF4", "about": "A crystal that was calculated as a possible film or rival in conductors' atomic layer deposition. It may be unstable, or no solid at these temperatures. It was relaxed from a database's structure, with no shaking. No other forms were searched, so this needn't be the lowest or the usual one.", "method": "Plane-wave PAW DFT, with no Hubbard U or spin–orbit coupling. rev-vdW-DF2 made the structures, and the other functionals are single points on those. Each energy had a search for lower electronic states, and is extrapolated to no smearing. optB88-vdW is close kin to rev-vdW-DF2, so their agreement shows little, and RPBE has no dispersion, which leaves layered and molecular crystals strained or unbound. Every functional's thermal terms come from rev-vdW-DF2's harmonic phonons (by phonopy), at a fixed volume, with no electronic, magnetic or configurational entropy. Melting, sublimation and other changes of phase are ignored.", "lab_check": "This sort of solid hasn't been checked against measurements here.", "formation_in_eV_an_atom": {"from": "solid V and F₂ as an ideal gas at 1 bar", "static_energy": {"rev-vdW-DF2": -2.885, "r²SCAN+rVV10": -3.143, "optB88-vdW": -2.975, "RPBE": -2.714}, "agreement_on_that": "The methods agree on the sign, and range over 0.43 eV an atom, or 15% of their mean.", "enthalpy_at_298_K": {"rev-vdW-DF2": -2.867, "r²SCAN+rVV10": -3.125, "optB88-vdW": -2.956, "RPBE": -2.696}, "free_energy_at_200_°C": {"rev-vdW-DF2": -2.558, "r²SCAN+rVV10": -2.816, "optB88-vdW": -2.647, "RPBE": -2.387}, "free_energy_at_300_°C": {"rev-vdW-DF2": -2.495, "r²SCAN+rVV10": -2.752, "optB88-vdW": -2.584, "RPBE": -2.323}, "free_energy_at_400_°C": {"rev-vdW-DF2": -2.432, "r²SCAN+rVV10": -2.69, "optB88-vdW": -2.521, "RPBE": -2.261}}, "in_rev-vdW-DF2": {"space_group": "P2_1/c (14)", "volume_in_Å³_an_atom": 12.82, "shortest_distances_in_Å": {"F–F": 2.597, "F–V": 1.739}, "structure": {"cell": {"a_Å": 5.417, "b_Å": 5.017, "c_Å": 5.344, "alpha": 90.0, "beta": 118.018, "gamma": 90.0}, "fractional_positions": "V 0.0000 0.5000 0.5000; V 0.0000 0.0000 0.0000; F 0.3419 0.1152 0.1377; F 0.6581 0.6152 0.3623; F 0.6581 0.8848 0.8623; F 0.3419 0.3848 0.6377; F 0.9039 0.1867 0.6483; F 0.0961 0.6867 0.8517; F 0.0961 0.8133 0.3517; F 0.9039 0.3133 0.1483"}, "phonons": {"atoms_in_the_supercell": 60, "highest_in_cm⁻¹_with_no_LO–TO_splitting": 816, "zero_point_energy_in_eV_an_atom": 0.058, "entropy_at_298_K_in_J/K_a_mole_of_formula_units": 119.3}}, "Kohn–Sham_gap_in_eV_on_the_k-mesh,_which_can_miss_the_band_edges_or_a_crossing": {"rev-vdW-DF2": 0.81, "r²SCAN+rVV10": 1.6, "optB88-vdW": 0.9, "RPBE": 0.95}, "moments_in_μB": {"rev-vdW-DF2": {"largest_on_an_atom": 0.89, "net_a_formula_unit": 0.0}, "r²SCAN+rVV10": {"largest_on_an_atom": 0.94, "net_a_formula_unit": 0.0}, "optB88-vdW": {"largest_on_an_atom": 0.89, "net_a_formula_unit": 0.0}, "RPBE": {"largest_on_an_atom": 0.9, "net_a_formula_unit": 0.0}}, "doubts": ["Only collinear magnetic orders that fit this cell were searched. Without a U these functionals describe such a salt's open d shells poorly.", "Some of these results are doubtful; see the notes after them."], "notes_on_the_results": {"doubts": ["1.6% of its modes are imaginary, down to 118i cm⁻¹, so either this structure would distort or the supercell or its k-mesh is too small. They count as 50 cm⁻¹, which makes its entropy doubtful."]}, "run_times": ["rev-vdW-DF2 relaxation of a crystal (10 atoms): 22 s on 16 vCPUs (Intel Xeon).", "rev-vdW-DF2 single point, with a search for lower electronic states (10 atoms): 28 s on 16 vCPUs (AMD EPYC).", "r²SCAN+rVV10 single point, with a search for lower electronic states (10 atoms): 61 s on 16 vCPUs (Intel Xeon).", "optB88-vdW single point, with a search for lower electronic states (10 atoms): 15 s on 16 vCPUs (AMD EPYC).", "RPBE single point, with a search for lower electronic states (10 atoms): 12 s on 16 vCPUs (AMD EPYC).", "rev-vdW-DF2 forces for phonopy's finite displacements, in the DFT code (60 atoms): 990 s on 16 vCPUs (Intel Xeon)."]}